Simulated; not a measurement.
{"title": "Diffusion of Pd through MoSi₂, as an interstitial", "series": ["Guests in MoSi₂, between the sites", "Pd in silicides, between the sites"], "method": "Plane-wave PAW DFT in our DFT code, in a neutral periodic cell of the ideal crystal, of fixed size, at 0 K, with no zero-point energy or spin–orbit coupling. The learned potential PET-OMat-S 1.0 proposed starting structures, and gives none of the values. r²SCAN relaxed them with quicker settings: a 2×2×2 k-mesh, a smearing of 0.2 eV, coarser grids, larger cores for a host's late metals, and plane waves that fade out around 390 eV. r²SCAN's energies are single points at those structures, on a 5×5×5 mesh (interpolated from a coarser one) with that cutoff at 450 eV and a search for lower electronic and magnetic states, and are extrapolated from a smearing of 0.1 eV to none. PBEsol, RPBE and optB86b-vdW gave single points on the coarse mesh, with spin only where r²SCAN has moments and with those structures stretched to each one's own lattice, and take r²SCAN's correction for the mesh.", "search": "The potential found 7 forms and tried 45 paths between them. r²SCAN then made 12 relaxations, screened the saddles that could matter by single points, and made 5 climbing-image elastic bands, from bent starts. No saddle's vibrations were calculated. The search lets the guest push out a host atom that stays near, but adds no other defect to the ideal crystal. This is diffusion through the perfect lattice, while in a real film grain boundaries are often much faster.", "definitions": "The migration barrier is the highest saddle of the lowest path found on which the guest can travel without end, over the defect's lowest form. The highest saddle over the guest's own element is the solution energy plus the barrier. The guest comes from face-centred cubic Pd. A relaxation volume is by how much the defect would swell the crystal at a fixed shape (which the bulk modulus also assumes), and directions are on the conventional cell's three axes.", "known_errors": "Interstitials' barriers in compounds haven't been checked against measurements. In tests, a final mesh 1.6 times as dense moved 9 barriers by 0.01 eV on average (0.4% of their size, and 0.03 eV at most), and 21 vacancies' formation energies by 0.03 eV on average (1.4% of their size, and 0.13 eV at most). Cells of twice the size moved 14 barriers by 0.09 eV on average (3.0% of their size, and 0.39 eV at most), and 12 vacancies' formation energies by 0.07 eV on average (2.3% of their size, and 0.29 eV at most). VASP in our DFT code's place moved 7 barriers by 0.01 eV on average (0.3% of their size, and 0.02 eV at most), and 4 vacancies' formation energies by 0.01 eV on average (0.3% of their size, and 0.02 eV at most). The search can miss a lower path or form. Of 53 routes that a test searched again, twice as hard and with other potentials, 4 ended with a saddle or a resting form over 0.1 eV lower, and 2 with one that much higher, by up to 23% of the barrier. ", "host": {"name": "MoSi₂", "structure": "tetragonal MoSi₂ type", "space_group": "I4/mmm (139)", "r²SCAN lattice constants, Å": [3.202, 3.202, 7.819], "r²SCAN bulk modulus, GPa": 219, "supercell": "192 sites, at least 15.01 Å from their images", "formation energy, eV per atom": {"r²SCAN": -0.47, "PBEsol": -0.6, "RPBE": -0.46, "optB86b-vdW": -0.46}, "r²SCAN mean Bader charges, e": {"Mo": 0.15, "Si": -0.08}, "r²SCAN chemical potentials, in eV from the pure elements'": {"Mo-rich": {"Mo": 0.0, "Si": -0.71}, "Si-rich": {"Mo": -1.41, "Si": 0.0}}}, "values": {"migration barrier, eV": {"r²SCAN": 3.01, "PBEsol": 3.04, "RPBE": 2.83, "optB86b-vdW": 2.92}, "solution energy, eV": {"r²SCAN": 4.12, "PBEsol": 4.02, "RPBE": 3.89, "optB86b-vdW": 3.79}, "highest saddle over the guest's own element, eV": {"r²SCAN": 7.13, "PBEsol": 7.06, "RPBE": 6.72, "optB86b-vdW": 6.71}, "directions": "That barrier is for travel within the (0 0 1) plane or any equivalent.", "migration barrier in all three dimensions (an upper bound), eV": {"r²SCAN": 3.7, "PBEsol": 3.64, "RPBE": 3.43, "optB86b-vdW": 3.48}, "agreement": "r²SCAN, PBEsol, RPBE and optB86b-vdW put the migration barrier from 2.83 to 3.04 eV, a spread of 7% of r²SCAN's value."}, "rates": {"about": "Each is log₁₀ of a rate in s⁻¹, as ν exp(−E/kT) with that functional's energy. ν is 5.2 THz, the frequency in a sine-shaped well of the limiting hop's r²SCAN height, length and mass. That leaves out the entropy and the number of equivalent hops, which can add two or more decades, and an error of 0.1 eV is 0.75 decades at 400 °C.", "one interstitial's passages over the highest saddle": {"100 °C": {"r²SCAN": -27.9, "PBEsol": -28.4, "RPBE": -25.6, "optB86b-vdW": -26.7}, "400 °C": {"r²SCAN": -9.8, "PBEsol": -10.1, "RPBE": -8.5, "optB86b-vdW": -9.1}, "800 °C": {"r²SCAN": -1.4, "PBEsol": -1.6, "RPBE": -0.6, "optB86b-vdW": -1.0}}}, "the lowest form, in r²SCAN": {"form": "The guest lies off the sites, 1.73 Å from the nearest.", "guest's nearest atoms' distances, Å": {"Si": [2.17, 2.17, 2.17, 2.17], "Mo": [2.66, 2.66, 2.66, 2.66]}, "guest's Bader charge, e": -2.4, "guest's Bader volume, Å³": 18.3, "guest's moment, μB": 0.0, "relaxation volume, Å³": 25.5, "atoms around the guest (x y z from it, Å)": "Si 0.00 2.05 0.71; Si -2.05 0.00 -0.71; Si 0.00 -2.05 0.71; Si 2.05 0.00 -0.71; Mo 0.00 1.70 -2.04; Mo -1.70 0.00 2.04; Mo 1.70 0.00 2.04; Mo 0.00 -1.70 -2.04"}, "the highest saddle, in r²SCAN": {"on a hop in which": "the guest moves 2.26 Å", "guest's nearest atoms' distances, Å": {"Si": [2.14, 2.17, 2.38, 2.41], "Mo": [2.47, 2.68, 2.69]}, "guest's moment, μB": 0.0, "relaxation volume, Å³": 28.6, "atoms around the guest (x y z from it, Å)": "Si 1.13 -1.79 -0.26; Si -0.70 1.71 -1.15; Si -2.34 -0.22 0.38; Si -0.95 -1.92 -1.09; Mo -0.70 1.53 1.80; Mo 1.09 -0.27 -2.43; Mo -0.64 -1.98 1.70; Si 0.96 -0.23 2.82; Si 2.51 1.32 -1.00; Si 0.98 2.94 0.36; Mo -2.26 -0.24 -2.34; Mo 2.59 1.39 1.65"}, "path": {"about": "Energies here are r²SCAN's with the quicker settings, over form A, which is the lowest with the final ones. These hops can be repeated without end, and each round advances the guest by 2.26 Å along [1 -1 0] on average.", "forms": {"A": {"energy, eV": 0.0, "form": "The guest lies off the sites, 1.73 Å from the nearest."}}, "hops": [{"from": "A", "to": "A", "in which": "the guest moves 2.26 Å", "top, eV": 3.0}]}, "run_times": ["r²SCAN relaxation of the perfect supercell, in our DFT code (192 atoms): 129 s on 16 vCPUs (AMD EPYC).", "r²SCAN single points at the full cutoff, on the fine mesh with a search for lower electronic states, and on the coarse mesh, in our DFT code, 4 runs (192 to 193 atoms): 718 to 2,553 s each on 32 vCPUs (AMD EPYC, Intel Xeon).", "single points in PBEsol, RPBE, optB86b-vdW, in our DFT code, 2 runs (192 to 193 atoms): 216 to 2,384 s each on 8 vCPUs (AMD EPYC, Intel Xeon).", "relaxations of a reference crystal or molecule in each functional, in our DFT code, 8 runs (1 to 8 atoms): 5 to 59 s each on 8 vCPUs (AMD EPYC, Intel Xeon).", "a search for forms and paths with the learned potential PET-OMat-S 1.0, which only proposes structures (193 atoms): 559 s on 8 vCPUs (Intel Xeon).", "a stretch of the search for the lowest path, which is many r²SCAN relaxations and elastic bands, in our DFT code, 3 runs (193 atoms): 1,170 to 3,198 s each on 16 vCPUs (AMD EPYC)."]}